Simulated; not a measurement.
{"formula": "Ti3CuAl2N", "space_group": "Fd-3m", "property": "plasma frequency and Fermi velocity", "method": {"name": "r²SCAN", "program": "The DFT code and BoltzTraP2 26.3.1", "known_error": "In our tests on 28 metals, its plasma frequencies missed the measured ones by 13% in the median and were mostly too high, most of all in the magnets Fe and FeSn, at 1.7 and 2.6 times the measured."}, "notes": ["BoltzTraP2 interpolated the bands from 364 irreducible k-points. The sums over the Fermi surface are at 300 K, without spin–orbit coupling. The plasma frequency is Drude's, unscreened. All electrons are taken to have one mean free path λ, which isn't calculated. Correlations that make electrons heavier are left out."], "structure": {"origin_choice": 2, "cell": {"a": 11.407}, "sites": [["Ti", "48f", 0.4443, 0.125, 0.125], ["Cu", "16c", 0, 0, 0], ["Al", "32e", 0.2084, 0.2084, 0.2084], ["N", "16d", 0.5, 0.5, 0.5]], "relaxed_in": "r²SCAN", "starting_structure": "a guess, made by putting other elements into another crystal's structure, and relaxing or resizing it with learned potentials"}, "values": {"plasma_frequency_eV": 1.6, "rms_fermi_velocity_1e5_m_per_s": 1.34, "resistivity_times_mean_free_path_1e-16_ohm_m2": 29.3}, "ground_state": {"method": "r²SCAN", "program": "dft", "energy_above_hull_meV_per_atom": 0, "magnetic_order": "none"}, "notes_on_the_results": {"notes": ["On their own k-mesh, these sums have 0.72 states per eV and atom at the Fermi level."]}, "run_times": {"this_property": ["r²SCAN single point with band energies, 9 runs (28 atoms, 5×5×5 k-mesh): from 10 s (bands at 16 k-points) to 51 s (bands at 320 k-points) on 16 vCPUs (AMD EPYC), summing to 4.8 min.", "BoltzTraP2, band interpolation and Boltzmann transport, 5 runs (28 atoms): from 3 s (10 bands, 16 irreducible k-points) to 6 s (10 bands, 364 irreducible k-points) on 4 vCPUs (AMD EPYC), summing to 21 s.", "Together these used 79 vCPU-minutes."]}}